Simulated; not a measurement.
{"formula": "Y3Pt2Sn3", "space_group": "Cmcm", "property": "electric field gradients and quadrupole couplings", "method": {"name": "r²SCAN", "program": "dft", "known_error": "These runs use's own PAW data, which differ from the ground state's."}, "notes": ["The gradients are for atoms at rest. Vzz is the tensor's principal value of largest size. A site's number counts its element's sites in the structure's order.", "Spin–orbit coupling is left out, which can move the gradients at and beside Pt and Sn. In our tests it moved some heavy elements' by next to nothing, and Bi's in Bi₂Se₃ by over half.", "We haven't compared a gradient at Pt with measurement, so the known error doesn't cover it."], "caution": "Some of these results are doubtful; see the notes after them.", "structure": {"cell": {"a": 4.546, "b": 10.857, "c": 15.161}, "sites": [["Y", "4c", 0, 0.1454, 0.25], ["Y", "8f", 0, 0.4188, 0.1112], ["Pt", "8f", 0, 0.302, 0.609], ["Sn", "4c", 0, 0.853, 0.25], ["Sn", "8f", 0, 0.1283, 0.0331]], "relaxed_in": "r²SCAN", "starting_structure": "a guess, made by putting other elements into a known structure and scaling its cell"}, "values": {"sites": {"Y1": {"Vzz_1e21_V_per_m2": 4.0, "asymmetry": 0.09}, "Y2": {"Vzz_1e21_V_per_m2": -4.12, "asymmetry": 0.37}, "Pt": {"Vzz_1e21_V_per_m2": 12.6, "asymmetry": 0.6, "Vzz_axis": "towards a neighbouring Sn"}, "Sn1": {"Vzz_1e21_V_per_m2": 7.9, "asymmetry": 0.33}, "Sn2": {"Vzz_1e21_V_per_m2": 17.3, "asymmetry": 0.14}}}, "ground_state": {"method": "r²SCAN", "program": "dft", "energy_above_hull_meV_per_atom": 20, "magnetic_order": "none"}, "notes_on_the_results": {"notes": ["By Löwdin's projections in the DFT code, Pt's d orbitals hold 9.04 electrons, and dxy + dx²−y² − (dxz + dyz)/2 − dz² is −0.03, with z along the axis of Vzz. These counts move charge from anions to cations, so they compare only between sites with like neighbours, and to about 0.03 electron. A positive imbalance makes Vzz more positive, but uneven p orbitals, which aren't counted, often outweigh it.", "The gradient at Pt is what is left of large parts that cancel.", "At Y1, Y2, Sn1 and Sn2, a coarser mesh of k-points may change the gradient by up to a quarter, or by 0.04 × 10²¹ V/m² where it is small."]}, "run_times": {"this_property": ["r²SCAN single point with electric field gradients (16 atoms, 480 k-points): 2.5 min on 4 vCPUs (Intel Xeon).", "r²SCAN single point with electric field gradients on a coarser k-mesh as a check (16 atoms, 288 k-points): 12 min on 4 vCPUs (Intel Xeon).", "r²SCAN single point (16 atoms, 288 k-points): 21 s on 16 vCPUs (AMD EPYC).", "Together these used 62 vCPU-minutes."]}}